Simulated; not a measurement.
{"formula": "K2ThF7", "space_group": "C2/c", "property": "magnetic ground state among collinear orders", "method": {"name": "r²SCAN", "program": "dft", "known_error": "On insulators without a U in our tests, it told rightly whether a magnet has a net moment or is an antiferromagnet in 124 of 135, missed measured ordered moments by 0.4 μB on average, and gave an order to 9 of 22 that really have none. Its competing phases and elements may have used any of our builds. Put on one zero, their energies agreed within 0.13 meV per atom in nine of ten, but about one magnetic run in fifty ended in another state."}, "notes": ["The moments are spins alone, and a site's is that within a sphere whose radius is about 0.4 of its atom's shortest bond.", "A label such as F4 counts that element's sites, in the structure's order.", "The values with spin–orbit coupling rest on a further run, with no atom moved and the spins started along c. All the others leave it out.", "Where the moments lie on non-metals, the gap in r²SCAN can be far narrower than a hybrid functional's.", "With spin–orbit coupling a gap in r²SCAN is usually too narrow, so it needn't be nearer the real one than the gap without."], "caution": "Some of these results are doubtful; see the notes after them.", "structure": {"cell": {"a": 14.006, "b": 6.775, "c": 8.153, "beta": 126.89}, "sites": [["K", "8f", 0.1637, 0.0233, 0.2282], ["Th", "4e", 0, 0.5098, 0.25], ["F", "4e", 0, 0.8427, 0.25], ["F", "8f", 0.0952, 0.3922, 0.1033], ["F", "8f", 0.1214, 0.264, 0.4535], ["F", "8f", 0.2097, 0.3581, 0.8994]], "relaxed_in": "r²SCAN", "starting_structure": "a guess, made by putting other elements into another crystal's structure, and relaxing or resizing it with learned potentials"}, "values": {"magnetic_order": "ferromagnetic", "kind_of_order_is_decided_in_this_method": false, "net_moment_μB_per_formula_unit": 1.0, "magnetisation_T": 0.075, "site_moments_μB": {"F4": 0.46}, "with_spin_orbit": {"sizes_of_spin_moments_μB": {"F": {"from": 0.0, "to": 0.46}}, "net_spin_moment_μB_per_formula_unit": 1.0}, "without_it_on_the_same_k_points": {"sizes_of_spin_moments_μB": {"F": {"from": 0.0, "to": 0.46}}, "net_spin_moment_μB_per_formula_unit": 1.0}, "list_of_orders": [{"order": "spins opposed in all of the F4–F4 pairs at 4.51 Å and all at 4.82 Å", "energy_meV_per_magnetic_atom": -0.1}, {"order": "parallel spins", "energy_meV_per_magnetic_atom": 0}, {"order": "spins opposed in half of the F4–F4 pairs at 4.51 Å and none at 4.82 Å", "energy_meV_per_magnetic_atom": 0.0}, {"order": "spins opposed in all of the F4–F4 pairs at 4.51 Å and none at 4.82 Å", "energy_meV_per_magnetic_atom": 0.0}]}, "ground_state": {"method": "r²SCAN", "program": "dft", "energy_above_hull_meV_per_atom": 28}, "notes_on_the_results": {"notes": ["By their coarse meshes of k-points, the list's energies can be several meV off.", "The lowest orders that were compared lie within 1 meV per magnetic atom of each other, so in this method the crystal would order only below about 10 K, if at all, unless other pairs of spins couple more strongly.", "The magnetic order is undecided, since the lowest states are too close to rank with confidence. One of them has opposed spins and no net moment, and the values are for another.", "This is the lowest state found from 15 collinear starts. The list's distances and energies, per magnetic atom, are from rougher runs with fewer k-points, on the structure relaxed from parallel spins. With the full k-points, and relaxed only where that promised a gain, the best other state lies 0.2 meV per magnetic atom higher. The gap depends on the order: in r²SCAN and on the same k-points, another state, with opposed spins and no net moment, has a gap that is 0.09 eV wider. The list leaves out further states, from +0.1 up. The atoms that count as magnetic here are 2/7 of the F."]}}